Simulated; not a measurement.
{"property": "local vibrational modes of a defect", "host": "α-quartz SiO₂", "formula": "SiO2", "defect": "a vacancy of Si paired with an interstitial H", "symbol": "v_Si–H_i", "charge": "+1", "space_group_of_the_host": "P3_221", "series": ["Local modes of an interstitial H paired with another defect, in α-quartz SiO₂", "Local modes of v_Si–H_i in α-quartz SiO₂, by charge", "Local modes of v_Si–H_i(+1) across hosts"], "method": "Every value is calculated by DFT, and not measured, in the plane-wave PAW program VASP 6.6.1, and is in the meta-GGA r²SCAN unless it's under another method's name. The cell has 144 sites, on the lattice of r²SCAN in our DFT code, with one mean-value k-point, a cutoff of 500 eV and the PAW files H_GW, O_GW_new and Si. Its charge has a uniform background, and its forces no correction for that. Each run began with a rough one in PBEsol, from neutral atoms, whose mismatch in charge can set off a BRMIX warning there. The form and spin that it starts from were the lowest at this charge in HSE06, in a search of many sites, shapes and spins in our DFT code, on an earlier build, in which this charge is stable for some Fermi levels. That leaves out states whose carrier spreads into the host's bands. Such a search misses a lower form in about 4% of cases. r²SCAN relaxed that start, and moved each light atom (H#2 and O#1) by ±0.02 Å along three axes. The other force constants began as the perfect supercell's in r²SCAN, with guessed springs for new bonds. Those that a local mode needs were then calculated, by further moves along it, until at least 95% of it lay along calculated moves. That analysis is by our own code. To compare methods, the GGAs PBEsol and RPBE were each set to relax the defect in that cell, and to move it there along the highest of those modes, up to three (only the highest of a degenerate set), allowing for a small change in their shape. All keep that one lattice. Each method's own would change its values. A stretch's anharmonic levels solve Schrödinger's equation on r²SCAN's curve along that mode alone. That leaves out its coupling to bends, rotation and the neighbours' own motion, which matters most for H between two atoms or in a strong hydrogen bond. There is no dispersion term, spin–orbit coupling, temperature or zero-point expansion of the lattice.", "lab_check": "For modes of H, r²SCAN passed a check against 43 measured lines, mostly stretches, in Si, Ge, III–V and II–VI compounds and oxides. Taking the anharmonic fundamental where one is given, it was 3.3% off on average and 12% at worst, and its changes between defects in one host were 15% off, with the right sign in all 61 that were over 3%. Ten of those stretches have only a harmonic value, which was 5% too high on average. With the same anharmonic shifts, HSE06 was about 4% off (mostly too high), PBEsol 6% (mostly too low) and RPBE 3%. For modes of heavier atoms, r²SCAN passed a check against 45 measured lines in semiconductors, with none in an oxide. It found no mode for one. Its harmonic values of the rest were 2.0% off on average and 9% at worst, and its changes between defects in one host were 8% off, with the right sign in 269 of the 270 that were over 3%. HSE06 was about 2% off, and PBEsol and RPBE 3 to 4% too low. Over both H and heavier atoms, 45 isotope shifts were 4.6% off. Most of the measured lines were read in abstracts, reviews and tables, and no mode in a gap of the host's bands was among them.", "known_error": "Most defects' modes in such crystals differ by under 3% between this cell and a smaller one. But among those for which the smaller was given up, as here, they differed by up to 15%, and no cell larger than this one was tried. Harder PAW files at 950 eV changed 115 defects' modes by 0.5% on average and 7% at most. Moving every atom changed three defects' by at most 0.2%. A mode near a band's edge can count as local in one cell and not in another, and one can be missed if it's weakly localised, above all in a gap, or if it lies mostly on a displaced neighbour. Under 1,000 cm⁻¹ HSE06's values, which come from its forces, are now and then rough. ", "definitions": "A local mode here lies outside the perfect crystal's phonon bands (over 1% above their top, or in a gap and 2.5% clear of them), and has at least 30% of its kinetic energy on the light atoms and their neighbours. The defect's other atoms may have modes of their own, which are given apart, and only where they were calculated and lie over 2% above the bands. The point group is that of the atoms within about 3 Å of the defect, to 0.05 Å. Modes that it makes degenerate are given as one, at their mean, since the cell's shape and its k-points can split them, and can lower the point group too. Wavenumbers are harmonic unless they're called anharmonic, and are for each element's commonest isotope. Whether a mode shows in infrared absorption or Raman scattering isn't calculated. A light atom's force constants and own wavenumbers are with every other atom held, along its three principal axes, and aren't lines of a spectrum. Its quartiles are those of the wavenumbers among which its kinetic energy along that axis is shared once all atoms move. Inside the host's bands these are rough, since they rest mostly on the perfect crystal's force constants, and are no sharp lines. A small v is a vacancy.", "notes": ["The partly guessed force constants suggest a further mode above the host's bands, on the defect's other atoms. It wasn't calculated, and may be false.", "A smaller cell, of 72 sites, doesn't hold all of the atoms that the defect displaces.", "In a cell of 72 sites with one k-point its structure, its electrons or its highest mode changed, so the methods aren't compared there, and HSE06 wasn't run.", "Its values may then still depend on the cell's size and the k-points."], "structure_in_r²SCAN": {"shape": "One O lies between the sites, with 2 Si at 1.70 Å and 1 H at 2.12 Å. One Si lies between the sites, with 4 O at 1.58 to 1.81 Å. One H lies between the sites, with 1 O at 0.96 Å. One O lies 0.80 Å from a 2-fold site of O, with 1 O at 1.21 Å. A 2-fold site of O is empty, 1.68 Å from the O, 4.77 Å from the Si and 1.96 Å from the H. A 4-fold site of Si is empty, 1.61 Å from the O, 4.54 Å from the Si and 1.21 Å from the H. A 2-fold site of O is empty, 1.36 Å from the O, 5.68 Å from the Si and 2.38 Å from the H. A 4-fold site of Si is empty, 4.39 Å from the O, 1.51 Å from the Si and 3.77 Å from the H.", "point_group": "C1", "atoms_Å": {"O#1": "0.000 0.000 0.000", "H#2": "-0.809 -2.411 1.216", "O#3": "-1.066 -2.062 2.074", "O#4": "-0.680 -0.774 -0.629", "O#5": "0.038 -4.320 -1.619", "Si#6": "1.303 -3.608 -0.791", "O#7": "-2.790 -0.440 -2.609", "O#8": "1.194 -2.548 0.530", "Si#9": "-2.611 -1.859 2.494"}, "largest_force_left_eV/Å": 0.008}, "electrons_in_r²SCAN": {"net_spin_μB": 2, "moments_in_the_atoms'_spheres_μB": {"O#1": 0.89, "O#4": 0.84}, "least_gap_within_one_spin_at_the_k_point_eV": 3.56, "energies_of_other_net_spins_above_it_unrelaxed_eV": {"0 μB, with every electron paired (opposed spins weren't tried, and may lie lower)": 1.64, "4 μB": 6.43}}, "top_of_the_host's_phonon_bands_in_r²SCAN": "1226 cm⁻¹, from the force constants of a perfect cell of 144 sites. Those lack the long-range field of the longest longitudinal optical waves, which may lie higher, or in a gap. Without that field a gap among the optical bands can also close, and a mode in it then isn't listed.", "local_modes": [{"r²SCAN_wavenumber_cm⁻¹": 3806, "degeneracy": 1, "lies": "210% above the host's phonon bands", "motion": "It mainly stretches O#3–H#2.", "shares_of_its_kinetic_energy": {"H#2": 0.94, "O#3": 0.06}, "moves_for_a_longest_of_1": {"H#2": "0.28 -0.36 -0.89", "O#3": "-0.02 0.02 0.06"}, "changes_of_bonds_with_those_moves": {"H#2–O#3": 1.06}, "direction_of_H#2's_move": "27° from the c axis", "isotopes_in_r²SCAN": [{"change": "D in place of H at H#2", "wavenumber_cm⁻¹": 2772, "shift_cm⁻¹": -1034.1, "ratio_of_H's_to_D's": 1.373}, {"change": "¹⁸O in place of ¹⁶O at O#3", "wavenumber_cm⁻¹": 3794, "shift_cm⁻¹": -12.5}], "anharmonic_in_r²SCAN": {"fundamental_cm⁻¹": 3649, "change_from_the_harmonic_%": -4.1, "first_overtone_cm⁻¹": 7137, "fundamental_with_D_cm⁻¹": 2689, "ratio_of_H's_to_D's": 1.357, "change_in_O#3–H#2_in_Å_and_energy_in_eV": ["-0.246 2.968", "-0.123 0.517", "0.000 0.000", "0.123 0.291", "0.246 0.909", "0.369 1.621"]}, "by_method_cm⁻¹": {"r²SCAN": 3806, "PBEsol": 3615, "RPBE": 3732}, "methods'_range_as_%_of_their_mean": 5.1}, {"r²SCAN_wavenumber_cm⁻¹": 1632, "degeneracy": 1, "lies": "33% above the host's phonon bands", "motion": "It mainly stretches O#4–O#1.", "shares_of_its_kinetic_energy": {"O#1": 0.5, "O#4": 0.5}, "moves_for_a_longest_of_1": {"O#1": "0.56 0.64 0.52", "O#4": "-0.56 -0.64 -0.52"}, "changes_of_bonds_with_those_moves": {"O#1–O#4": 2.0}, "direction_of_O#1's_move": "59° from the c axis", "isotopes_in_r²SCAN": [{"change": "¹⁸O in place of ¹⁶O at O#1", "wavenumber_cm⁻¹": 1586, "shift_cm⁻¹": -46.2}, {"change": "¹⁸O in place of ¹⁶O at O#4", "wavenumber_cm⁻¹": 1586, "shift_cm⁻¹": -46.0}], "by_method_cm⁻¹": {"r²SCAN": 1632, "PBEsol": 1604, "RPBE": 1567}, "methods'_range_as_%_of_their_mean": 4.1}, {"r²SCAN_wavenumber_cm⁻¹": 972, "degeneracy": 1, "lies": "in the gap between the host's phonon bands, from 861 to 1062 cm⁻¹", "shares_of_its_kinetic_energy": {"O#3": 0.43, "Si#9": 0.39, "H#2": 0.1}, "moves_for_a_longest_of_1": {"H#2": "1.00 -0.08 -0.05", "O#3": "0.47 -0.08 -0.20", "Si#9": "-0.34 0.06 0.15"}, "isotopes_in_r²SCAN": [{"change": "D in place of H at H#2", "wavenumber_cm⁻¹": 954, "shift_cm⁻¹": -18.5, "ratio_of_H's_to_D's": 1.019}], "by_method_cm⁻¹": {"r²SCAN": 972, "PBEsol": 956, "RPBE": 942}, "methods'_range_as_%_of_their_mean": 3.1}], "light_atoms_in_r²SCAN": [{"atom": "H#2", "neighbours_Å": {"O#3": 0.961}, "nearest_N_O_or_F_that_it_faces": "O#8, at 2.12 Å from it and 2.78 Å from O#3, with an angle of 124° at the H", "principal_axes": [{"axis": "-0.28 0.36 0.89", "force_constant_eV/Å²": 50.6, "own_wavenumber_cm⁻¹": 3694, "quartiles_cm⁻¹": [3810, 3810, 3810]}, {"axis": "0.96 0.01 0.29", "force_constant_eV/Å²": 1.98, "own_wavenumber_cm⁻¹": 730, "quartiles_cm⁻¹": [680, 740, 830]}, {"axis": "-0.10 -0.93 0.35", "force_constant_eV/Å²": 0.45, "own_wavenumber_cm⁻¹": 350, "quartiles_cm⁻¹": [320, 340, 360]}], "harmonic_zero_point_energy_saved_by_D_meV": 84}, {"atom": "O#1", "neighbours_Å": {"O#4": 1.207}, "principal_axes": [{"axis": "-0.56 -0.64 -0.52", "force_constant_eV/Å²": 78.7, "own_wavenumber_cm⁻¹": 1157, "quartiles_cm⁻¹": [90, 1630, 1630]}, {"axis": "0.51 -0.77 0.39", "force_constant_eV/Å²": 1.07, "own_wavenumber_cm⁻¹": 135, "quartiles_cm⁻¹": [120, 130, 140]}, {"axis": "-0.65 -0.05 0.76", "force_constant_eV/Å²": 0.49, "own_wavenumber_cm⁻¹": 91, "quartiles_cm⁻¹": [90, 90, 90]}]}], "bonds_by_method_Å": {"H#2–O#3": {"r²SCAN": 0.961, "PBEsol": 0.976, "RPBE": 0.967}, "H#2···O#8": {"r²SCAN": 2.122, "PBEsol": 1.968, "RPBE": 2.12}, "O#1–O#4": {"r²SCAN": 1.207, "PBEsol": 1.213, "RPBE": 1.221}}, "host_crystal": {"primitive_cell_Å": ["4.9192 0.0000 0.0000", "-2.4596 4.2602 0.0000", "0.0000 0.0000 5.4160"], "supercell_matrices": {"144 sites": [[-2, 1, 0], [-2, -3, 0], [2, 1, 2]]}}, "run_times": ["r²SCAN relaxation, force constants and local modes, in VASP, in the main cell (144 atoms): 15,657 s on 32 vCPUs (AMD EPYC).", "r²SCAN relaxation and displacements, in VASP, in the small cell (72 atoms): 8,713 s on 16 vCPUs (AMD EPYC).", "PBEsol relaxation and displacements, in VASP, in the main cell (144 atoms): 3,908 s on 32 vCPUs (Intel Xeon).", "RPBE relaxation and displacements, in VASP, in the main cell (144 atoms): 4,979 s on 32 vCPUs (AMD EPYC).", "r²SCAN single point at another spin, in VASP, in the main cell (144 atoms): 382 s on 16 vCPUs (AMD EPYC).", "r²SCAN single point at another spin, in VASP, in the main cell (144 atoms): 516 s on 32 vCPUs (AMD EPYC)."]}